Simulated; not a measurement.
{"film": "amorphous Al–Sn–Zn oxide (Al:Sn:Zn = 1:2:4)", "defect": "one H in an oxygen vacancy", "series": "Single H atoms in oxygen vacancies in amorphous Al–Sn–Zn oxide (Al:Sn:Zn = 1:2:4), from site to site", "method": "Plane-wave PAW DFT in our DFT code, at the one k-point (¼, ¼, ¼) and at the film's own fixed lattice. r²SCAN found the structures, with the middle of a smooth cutoff at 330 eV in the searches and then at 540 eV. HSE06, DD-PBE0 and HISS are single points at those structures, at 510 eV. DD-PBE0 has 1/ε∞ = 0.287 of exact exchange, by the film's calculated ε∞, and HISS is a double range-separated hybrid. An even number of electrons was relaxed without spin, and then tested for a lower magnetic state in r²SCAN, but in the hybrids only at saddles with a narrow gap. \"HSE06, relaxed\" is no single point, but has each structure converged again in HSE06. At each charge DFT relaxed starting structures about the site, and for a full shell that stayed there a learned potential proposed more. The lowest form at the site was taken, which needn't be the lowest in the cell. Where hops were searched, it then settled, step by step, into any lower minimum that it reaches with its electrons kept, either over less than 0.2 eV or, if that minimum is no hop away, by a way no higher than its lowest hop. Values are for the settled form unless they say otherwise. Only forms with the H on metal were searched, and a hydroxyl beside trapped electrons may lie lower, as one did by 1.1 eV in r²SCAN in a cell of amorphous SnO₂. Further electrons count as the defect's if a metal within 4.2 Å of the H has a good share of them, so their trap may be a new bond beside it. Some starts at −1 moved metals, an O or the H by 1 to 3 Å to make room for one, and how fast such a form arises is unknown. The learned potential followed up only the first round of those starts, and only where that gave a new or lower form. A hop moves an O or H by over 1.5 Å to another site, or changes what an H is bonded to. It keeps any trapped electrons at every minimum and saddle on its way, and in r²SCAN has a barrier back of at least 0.15 eV. Its barrier is r²SCAN's highest saddle over the start, with no zero-point energy or correction for images. Where it has several, those within 0.1 eV of that one were tested too, and some lower ones, as where its prefactor is large. Its rate adds the waiting time over any of them that lengthens the wait by a quarter or more in some method. An untested one may still be the slowest. A rate is along that one way, and counts no time in any minimum but the start. A hop's end may fall further. A single hop may be undone, so these aren't the activation energies of diffusion. Climbing-image nudged elastic bands (NEBs) ran towards the likeliest neighbouring minima. A saddle was sought at each hump, and any that converged was relaxed down both sides, until saddles, or NEBs with no hump, joined the two ends, or a few rounds had run. The lowest hops found are given, with each sort of end in turn. Rates are from harmonic transition-state theory with quantum modes and no thermal expansion, times Skodje and Truhlar's tunnelling factor for a parabolic barrier. A prefactor is one saddle's rate divided by exp(−barrier/kT), so it includes the zero-point energy, which the barrier leaves out. Every method's rate has r²SCAN's prefactor, in which any other mode within 15 cm⁻¹ of zero counts as 15. The modes are the whole cell's, at the lower cutoff. Structures and charges are r²SCAN's. A metal counts as bonded to O and to H within 2.35 and 2.2 Å for Al, 2.6 and 2.35 Å for Sn and 2.5 and 2.25 Å for Zn. A bond to O is broken or made if it passes that by 0.15 Å on both sides. Coordinates are in Å from the O, the vacant site, the H or the middle of two H.", "film's_making": "The film is modelled by 6 cubic and periodic cells of 165 atoms, with no surface and no hydrogen of their own. They're fully oxidised (Al at +3, Sn at +4, Zn at +2), so no cation dopes them, and they have no carriers. A learned potential cooled each from a melt, at 30 K/ps from 1,900 to 700 K, at no pressure. Its cations began mixed at random, and cells so small can't show whether they would separate. r²SCAN relaxed the cells to zero pressure, though a cube keeps a shear stress, mostly of 1 to 2 GPa, and aged them: it put a vacancy (neutral, and +2) or a proton at each O, or a hydride beside each metal atom, relaxed, undid that and relaxed again, and kept forms that were over 0.04 eV lower with no O–O or metal–metal bond. A wider search can still find lower ones. A sputtered or ALD film isn't made so, and its structure may differ.", "known_errors": "A random sample of defects was repeated, across some tens of amorphous oxides of In or Sn with various other cations. At the same structures, 55 r²SCAN barriers differed in VASP by 0.04 eV (root mean square; 5% of their mean). Against the RPA at the same structures, 227 barriers differed by 14% of their mean in r²SCAN, 8% in HSE06, 7% in DD-PBE0 and 18% in HISS (root mean squares). On average r²SCAN's were 7% lower, and HISS's 7% higher. The following tests are of the same methods in amorphous In–Ga–Zn oxides, and not in this film. At 34 sites r²SCAN's search was repeated with twice the effort and another seed. Of their 50 lowest barriers, 37 stayed within 0.05 eV. The rest moved by a median of 24%, and three several-fold, mostly as the defect began in another form. At the full cutoff and with opposite finite differences, 12 hops' r²SCAN prefactors moved by 0.08 of a decade (root mean square; 20%), but the harmonic approximation itself wasn't tested. Converged again in cells eight times as large, in r²SCAN at the lower cutoff, 61 barriers moved by 0.10 eV (root mean square; 12% of their mean), and most where the defect rearranges the film widely. Nine more had saddles whose filled level lay over r²SCAN's conduction edge or within 0.3 eV of it, and at least four of those ionised. Even with their electrons kept at the defect, the nine fell by 25% on average (17% in HSE06 at those structures), and two by over 75%.", "lab_check": "Nothing that this method gives for defects in this film has been checked against measurements. Against six measured amorphous oxides with Sn or Mg, HSE06's gaps were on average 31% too narrow, and HISS's and DD-PBE0's 12 and 15% off (root mean squares). What follows is of the same method in oxides of In, Ga and Zn alone. We found no measured barrier or rate that is known to be this defect's, so these values are unchecked. Models of films' anneals and transistors' drift that were built on like calculations have missed their tests against measurements.", "cell": {"atoms": "Al10 Sn20 Zn40 O95", "side_Å": 12.65, "film's_density_g/cm³": 5.56}, "site": "cell 6, site 154 (SnZn3), an O that was chosen at random, apart from its cell's others", "charges": [{"charge": "+1", "start": {"vacant_O_site_in_the_perfect_film": {"its_metals_(and_how_many_O_each_has)": "Zn at 1.98 Å (4 O), Sn at 2.02 Å (6 O), Zn at 2.08 Å (4 O), Zn at 2.23 Å (5 O)", "Bader_charge_e": -1.28, "electron's_potential_energy_over_the_mean_at_O_eV": 0.52}, "hydrogen_is": "H on metal", "hydrogen": [{"nearest_O_Å": 2.518, "its_metals": "Zn at 1.76 Å (3 O), Sn at 1.88 Å (5 O)", "Bader_charge_e": -0.44}]}, "search": "36 relaxations at neighbouring places, 26 NEBs and 33 saddles", "hops": [{"hop": "from H on metal to a hydroxyl", "saddles_on_the_way": 2, "H_moves_Å": [1.74], "film's_change": {"furthest_move": "O by 0.75 Å", "move_over_0.5_Å": "2 O, 1 Zn and 1 Al", "bonds_broken": "1 Al–O and 1 Zn–O", "bonds_made": "1 Al–O"}, "saddle": {"its_unstable_mode_moves_most": "H", "hydrogen": [{"nearest_O_Å": 1.526, "its_metals": "Sn at 1.97 Å (5 O), Zn at 2.14 Å (3 O)", "Bader_charge_e": -0.09}], "atoms_within_3.5_Å_of_the_moving_H_xyz": "H 0.00 0.00 0.00; O -0.86 -0.98 -0.79; Sn -0.20 0.31 1.94; Zn 1.71 1.28 0.11; Zn -1.13 0.45 -2.04; O -2.22 -0.13 1.41; Zn -1.61 -1.95 0.94; O 0.20 -1.78 2.10; Zn 1.95 -1.01 -1.84; O 0.91 0.55 -2.69; O 1.80 0.94 2.18; O 1.23 -2.64 -0.90; O -2.63 1.19 -1.10; O 3.09 0.10 -0.67; Zn -0.55 -2.69 -1.70; Zn 1.27 -2.99 1.01; O -0.93 3.32 0.08", "imaginary_wavenumber_cm⁻¹": 1167}, "end": {"hydrogen_is": "a hydroxyl", "hydrogen": [{"nearest_O_Å": 0.971, "next_O_Å": 2.42, "between_those_O_Å": 2.74, "nearest_O's_metals": "Zn at 1.98 Å (4 O), Zn at 1.98 Å (4 O)", "Bader_charge_e": 0.51}], "trapped_electrons": {"of_the_highest_filled_level": "Sn with 5 O has 20% (and gains 0.85 e), Zn with 3 O has 11% (and gains 0.22 e)", "closest_of_those_metals": "Sn–Zn at 2.72 Å, against 3.03 in the perfect film"}}, "end_over_the_start_eV": {"r²SCAN": -0.1, "HSE06": -0.18, "DD-PBE0": -0.15, "HISS": -0.08, "HSE06, relaxed": -0.17}, "barrier_eV": {"r²SCAN": 1.06, "HSE06": 1.12, "DD-PBE0": 1.16, "HISS": 1.29, "HSE06, relaxed": 1.12}, "barrier's_range_across_methods": {"eV": 0.23, "percent_of_their_mean": 20}, "repeats": [{"method": "Exact exchange with RPA correlation in our DFT code, on r²SCAN's orbitals, with a screening cutoff of 200 eV and at the same k-point and structures. The program warns of so coarse a mesh, but in one InGaZnO₄ cell a 2×2×2 one moved a level and two barriers by under 0.01 eV (about 1% of a barrier).", "barrier_eV": 1.23}], "zero-point_change_eV": -0.08, "rates": {"100 °C": {"prefactor_THz": 2300.0, "log10_of_the_rate_per_second": {"r²SCAN": 1.0, "HSE06": 0.3, "DD-PBE0": -0.3, "HISS": -2.0, "HSE06, relaxed": 0.2}, "range_in_decades": 3.0, "H's_rate_over_D's": 3.3}, "250 °C": {"prefactor_THz": 910.0, "log10_of_the_rate_per_second": {"r²SCAN": 4.7, "HSE06": 4.2, "DD-PBE0": 3.8, "HISS": 2.5, "HSE06, relaxed": 4.2}, "range_in_decades": 2.2, "H's_rate_over_D's": 2.1}, "400 °C": {"prefactor_THz": 630.0, "log10_of_the_rate_per_second": {"r²SCAN": 6.8, "HSE06": 6.4, "DD-PBE0": 6.1, "HISS": 5.2, "HSE06, relaxed": 6.4}, "range_in_decades": 1.7, "H's_rate_over_D's": 1.8}}}, {"hop": "from H on metal to a hydroxyl", "saddles_on_the_way": 1, "H_moves_Å": [1.97], "film's_change": {"furthest_move": "Zn by 0.24 Å"}, "saddle": {"its_unstable_mode_moves_most": "H", "hydrogen": [{"nearest_O_Å": 1.434, "next_O_Å": 2.44, "between_those_O_Å": 2.64, "nearest_O's_metals": "Sn at 2.11 Å (6 O), Sn at 2.17 Å (6 O), Sn at 2.22 Å (6 O)", "its_metals": "Zn at 1.81 Å (3 O)", "Bader_charge_e": 0.05}], "atoms_within_3.5_Å_of_the_moving_H_xyz": "H 0.00 0.00 0.00; O -0.75 1.22 -0.09; Zn 1.65 -0.70 -0.25; Sn -0.01 -1.66 1.77; O -0.30 0.42 2.39; O 2.22 0.85 -1.37; O -2.41 -0.73 -1.39; Zn -0.94 -1.62 -2.25; Sn -0.98 2.20 1.76; Sn -2.87 0.89 -0.39; O 1.93 -1.13 2.07; O -1.95 -2.14 1.28; O -0.36 1.51 -2.88; Sn -0.65 2.94 -1.48; O 0.95 -1.69 -2.89", "imaginary_wavenumber_cm⁻¹": 1265}, "end": {"hydrogen_is": "a hydroxyl", "hydrogen": [{"nearest_O_Å": 0.977, "next_O_Å": 2.5, "between_those_O_Å": 3.12, "nearest_O's_metals": "Sn at 2.16 Å (6 O), Sn at 2.21 Å (6 O), Sn at 2.23 Å (6 O)", "Bader_charge_e": 0.58}], "trapped_electrons": {"of_the_highest_filled_level": "Sn with 5 O has 17% (and gains 0.70 e), Zn with 3 O has 15% (and gains 0.41 e)", "closest_of_those_metals": "Sn–Zn at 2.67 Å, against 3.03 in the perfect film"}}, "end_over_the_start_eV": {"r²SCAN": 0.34, "HSE06": 0.28, "DD-PBE0": 0.31, "HISS": 0.37, "HSE06, relaxed": 0.28}, "barrier_eV": {"r²SCAN": 1.1, "HSE06": 1.2, "DD-PBE0": 1.26, "HISS": 1.43, "HSE06, relaxed": 1.2}, "barrier's_range_across_methods": {"eV": 0.32, "percent_of_their_mean": 26}, "zero-point_change_eV": -0.08, "rates": {"100 °C": {"prefactor_THz": 480.0, "log10_of_the_rate_per_second": {"r²SCAN": -0.2, "HSE06": -1.6, "DD-PBE0": -2.3, "HISS": -4.6, "HSE06, relaxed": -1.5}, "range_in_decades": 4.4, "H's_rate_over_D's": 4.0}, "250 °C": {"prefactor_THz": 150.0, "log10_of_the_rate_per_second": {"r²SCAN": 3.6, "HSE06": 2.6, "DD-PBE0": 2.0, "HISS": 0.4, "HSE06, relaxed": 2.7}, "range_in_decades": 3.1, "H's_rate_over_D's": 2.2}, "400 °C": {"prefactor_THz": 99.0, "log10_of_the_rate_per_second": {"r²SCAN": 5.7, "HSE06": 5.0, "DD-PBE0": 4.6, "HISS": 3.3, "HSE06, relaxed": 5.0}, "range_in_decades": 2.4, "H's_rate_over_D's": 1.8}}}, {"hop": "H moves among the metals", "saddles_on_the_way": 1, "H_moves_Å": [3.88], "film's_change": {"furthest_move": "Zn by 0.81 Å", "move_over_0.5_Å": "1 Zn"}, "saddle": {"its_unstable_mode_moves_most": "H", "hydrogen": [{"nearest_O_Å": 2.343, "its_metals": "Zn at 1.52 Å (3 O)", "Bader_charge_e": -0.33}], "atoms_within_3.5_Å_of_the_moving_H_xyz": "H 0.00 0.00 0.00; Zn 0.95 -0.92 -0.76; Zn 0.47 0.04 2.22; O -2.05 0.78 -0.82; O -1.61 -0.24 1.73; O 0.64 -1.84 1.48; O 1.19 0.43 -2.22; O 2.12 0.85 1.65; Sn -2.19 1.59 1.05; Sn -1.27 -2.32 1.40; O -0.37 2.61 1.50; Zn 1.75 2.19 -1.58; O -0.03 2.97 -1.60; O 1.96 -2.35 -1.49", "imaginary_wavenumber_cm⁻¹": 197}, "end": {"hydrogen_is": "H on metal", "hydrogen": [{"nearest_O_Å": 2.246, "its_metals": "Zn at 1.69 Å (3 O), Zn at 1.71 Å (3 O)", "Bader_charge_e": -0.4}]}, "end_over_the_start_eV": {"r²SCAN": 1.21, "HSE06": 1.24, "DD-PBE0": 1.24, "HISS": 1.27, "HSE06, relaxed": 1.23}, "barrier_eV": {"r²SCAN": 1.54, "HSE06": 1.58, "DD-PBE0": 1.6, "HISS": 1.63, "HSE06, relaxed": 1.57}, "barrier's_range_across_methods": {"eV": 0.09, "percent_of_their_mean": 6}, "zero-point_change_eV": 0.0, "rates": {"100 °C": {"prefactor_THz": 12.0, "log10_of_the_rate_per_second": {"r²SCAN": -7.7, "HSE06": -8.3, "DD-PBE0": -8.5, "HISS": -9.0, "HSE06, relaxed": -8.2}, "range_in_decades": 1.2, "H's_rate_over_D's": 1.1}, "250 °C": {"prefactor_THz": 14.0, "log10_of_the_rate_per_second": {"r²SCAN": -1.7, "HSE06": -2.1, "DD-PBE0": -2.2, "HISS": -2.6, "HSE06, relaxed": -2.0}, "range_in_decades": 0.9, "H's_rate_over_D's": 1.1}, "400 °C": {"prefactor_THz": 15.0, "log10_of_the_rate_per_second": {"r²SCAN": 1.6, "HSE06": 1.3, "DD-PBE0": 1.2, "HISS": 1.0, "HSE06, relaxed": 1.4}, "range_in_decades": 0.7, "H's_rate_over_D's": 1.1}}}]}], "note_on_the_runs": "A run of rough relaxations has up to four, with the time of all and the steps of the longest.", "run_times": ["rough r²SCAN relaxations of a search, in our DFT code, 9 runs (165 atoms): 412 to 1,316 s each on 4 vCPUs (AMD EPYC, Intel Xeon).", "rough r²SCAN bands, with their saddles and descents, in our DFT code, 26 runs (165 atoms): 270 to 2,364 s each on 4 vCPUs (AMD EPYC, Intel Xeon).", "r²SCAN saddle search and single point, in our DFT code, 3 runs (165 atoms): 243 to 411 s each on 8 vCPUs (Intel Xeon).", "single points in HSE06, DD-PBE0, HISS, with the search for lower states, in our DFT code, 6 runs (165 atoms): 38 to 66 s each on one H100.", "HSE06 saddle search and single point, in our DFT code, 3 runs (165 atoms): 27 to 36 s each on one H100.", "r²SCAN relaxation and single point, in our DFT code, 3 runs (165 atoms): 162 to 365 s each on 8 vCPUs (AMD EPYC, Intel Xeon).", "HSE06 relaxation and single point, in our DFT code, 3 runs (165 atoms): 22 to 33 s each on one H100.", "the whole cell's rough r²SCAN force constants, by finite differences, in our DFT code, 4 runs (165 atoms): 167 to 200 s each on one H100.", "single point with r²SCAN, then the RPA, in our DFT code, 2 runs (165 atoms): 87 s each on one H100."]}